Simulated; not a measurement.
{"property": "nucleation of a metal on a surface: a small cluster, flat against heaped", "metal": "Ru", "atoms": 3, "substrate": "α-cristobalite SiO₂(101) with 4.9 F per nm²", "series": ["Ru clusters on α-cristobalite SiO₂(101) with 4.9 F per nm², by the number of atoms", "Clusters of 3 atoms on α-cristobalite SiO₂(101) with 4.9 F per nm², by the metal", "Clusters of 3 Ru atoms, by the substrate"], "slab": "The slab was cut from the bulk crystal, with two sheets of tetrahedra. Its lowest layers are held at the bulk's places, and their cut bonds are capped with H. Its top was annealed with the learned potential PET-MAD-S 1.6, and r²SCAN+rVV10 then chose among several forms. Its cell has 104 atoms.", "method": "Plane-wave PAW DFT, with a dipole correction, a 2×2 k-mesh and 0.03 eV of Gaussian smearing, from which the energies are extrapolated to none. r²SCAN+rVV10 (cutoff 570 eV) chose the structures. PBEsol (510 eV) and rev-vdW-DF2 (510 eV) relaxed those again wherever they give a value, with no wider search. All are on r²SCAN+rVV10's lattice. In the DFT code each final energy had a search for lower electronic states with collinear spins, which doesn't try every magnetic order. There is no spin–orbit, zero-point or thermal term, and no vibrations were calculated. The free atom is in each method's lowest state, which needn't be the real atom's.", "search": "The learned potentials PET-MAD-S v1.6.0 and PET-OMat-S v1.0.0 (with D3) and a third one relaxed 370 random, grown and altered starts, and any that split or came within 4.3 Å of its periodic image was dropped. r²SCAN+rVV10 at 450 eV on a 1×1 k-mesh shifted off Γ began to relax 22 of their low structures, and went on with 8, of which 4 had the full settings. A potential also chose some of the relaxations' steps, but every structure here ends on DFT's own forces (at most 0.06 eV/Å, or 0.08 in the other relaxed methods).", "definitions": "A cluster is heaped if an atom sits on top of others, or stands over 1.2 Å above one and clearly further from the slab, so an upright one counts. Any other is called flat, and can be tilted, puckered or even three-dimensional. Either may be a saddle. One under which a bond of the slab has parted counts apart, as reacted. Reactions, alloying and defects weren't searched for. But for their difference, the energies are of the lower of flat and heaped, and a positive binding is a gain.", "known_errors": "This method missed our own marks against measurements. In r²SCAN+rVV10, dimers' binding on metals had a median error of 47% (0.09 eV; always guessing the measured median gives 34%), too strong in 6 of 14, with the right sign in 10 of 11 changes over 0.1 eV. Lone atoms' binding, nearly all on metals, had a median error of 26% (0.53 eV; always guessing the measured median gives 15%), too strong in 21 of 26, with the right sign in 48 of 62 changes over 0.1 eV. Whether the flat cluster of six is the lower gave the observed wetting in 50 of 59 pairs, and wrongly said 'wets' in 9 and 'does not wet' in 0, while guessing that metals alone are wetted gets 50. No nitride, silica or passivated face was among these. A search of twice the effort from another seed, on 25 random pairs of this sort, ended over 0.1 eV lower for 8 of 129 structures and as much higher for 1 (by at most 1.2 eV, or 11% of that one's binding against free atoms). It found 6 forms that the first hadn't, and missed 3. With a denser mesh (and a metal one layer thicker) or a wider sheet, the binding per atom of 12 clusters of four against free atoms moved by at most 0.09 eV (2%). Heaped less flat moved by at most 0.11 eV (10% of its mean size), but for one case whose new search missed the lowest heap, by 2.0 eV.", "doubts": ["Some of these results are doubtful; see the notes after them."], "energies_eV": {"heaped less flat, for the whole cluster (positive if flat is lower)": {"r²SCAN+rVV10": -0.14, "PBEsol": -0.32, "rev-vdW-DF2": -0.27}, "binding per atom, against lone adatoms": {"r²SCAN+rVV10": 2.09}, "binding of the last atom, against a lone adatom": {"r²SCAN+rVV10": 4.02}, "energy per atom over the bulk metal": {"r²SCAN+rVV10": 4.06, "PBEsol": 4.39, "rev-vdW-DF2": 4.14}, "binding per atom, against free atoms": {"r²SCAN+rVV10": 2.61, "PBEsol": 3.38, "rev-vdW-DF2": 3.02}}, "agreement_on_the_sign": {"heaped less flat, for the whole cluster (positive if flat is lower)": "all 3 methods agree"}, "reacted_over_the_lowest_intact_in_r²SCAN+rVV10_eV": -0.48, "structures_in_r²SCAN+rVV10": {"surface_cell_ang": [[12.86, 0.0], [-2.05, 12.69]], "flat": {"shape": "planar", "raised_atoms": 0, "distances_between_neighbours_ang": [2.31, 2.35, 2.36], "each_atom's_nearest_in_the_slab_ang": ["O 2.52", "O 2.54", "F 2.15, Si 2.32"], "heights_over_the_clean_slab's_highest_atom_but_H_ang": [0.46, 0.82, 0.52], "largest_move_of_a_slab_atom_but_H_ang": 1.29, "bader_charge_e": 0.33, "atoms'_Hirshfeld_moments_muB": [2.1, 2.4, 1.5], "moment_of_the_cell_muB": 6.0, "highest_filled_and_lowest_empty_level_on_the_mesh_from_the_vacuum_eV": [-4.72, -3.99], "binding_within_the_cluster_lifted_off_and_frozen_eV": 6.57, "binding_of_that_frozen_cluster_to_the_slab_eV": 1.13, "distance_to_its_periodic_image_ang": 10.6, "atoms_from_its_middle_ang": ["Ru 0.52 -1.23 -0.14", "Ru -1.32 0.13 0.22", "Ru 0.80 1.10 -0.08"], "nearest_slab_atoms_ang": ["F 2.66 1.40 -1.11", "Si 1.39 0.81 -2.32", "O 1.17 -2.83 -1.97", "O -2.50 0.35 -2.01", "F -4.00 -1.08 -0.59", "O 2.30 -0.53 -2.66", "F -0.34 -4.28 -0.58", "O -0.05 0.40 -3.15", "Si -0.14 -3.78 -2.06"]}, "heaped": {"shape": "planar", "raised_atoms": 1, "distances_between_neighbours_ang": [2.2, 2.37, 2.43], "each_atom's_nearest_in_the_slab_ang": ["F 2.22", "O 2.19, Si 2.36", "F 3.58"], "heights_over_the_clean_slab's_highest_atom_but_H_ang": [1.18, -0.02, 2.36], "largest_move_of_a_slab_atom_but_H_ang": 1.17, "bader_charge_e": 0.38, "atoms'_Hirshfeld_moments_muB": [2.1, 1.5, 2.3], "moment_of_the_cell_muB": 6.0, "highest_filled_and_lowest_empty_level_on_the_mesh_from_the_vacuum_eV": [-5.06, -3.64], "binding_within_the_cluster_lifted_off_and_frozen_eV": 6.48, "binding_of_that_frozen_cluster_to_the_slab_eV": 1.36, "distance_to_its_periodic_image_ang": 11.1, "atoms_from_its_middle_ang": ["Ru -0.83 0.99 0.01", "Ru 0.30 -0.71 -1.20", "Ru 0.52 -0.29 1.19"], "nearest_slab_atoms_ang": ["O -0.16 -1.14 -3.29", "F -1.71 1.67 -1.91", "Si -1.07 0.33 -2.81", "F 2.34 -2.37 -1.66", "F 2.64 1.37 -1.17", "Si -0.38 -2.70 -3.66"]}, "reacted": {"shape": "planar", "distances_between_neighbours_ang": [2.3, 2.36, 2.39], "each_atom's_nearest_in_the_slab_ang": ["O 2.90, Si 3.13, O 3.21", "F 1.90", "F 2.37"], "heights_over_the_clean_slab's_highest_atom_but_H_ang": [0.85, 0.42, 0.65], "slab_bonds_parted": {"F–Si": 1}, "largest_move_of_a_slab_atom_but_H_ang": 2.35, "bader_charge_e": 0.39, "atoms'_Hirshfeld_moments_muB": [2.5, 1.1, 2.2], "moment_of_the_cell_muB": 6.0, "highest_filled_and_lowest_empty_level_on_the_mesh_from_the_vacuum_eV": [-5.02, -3.99], "distance_to_its_periodic_image_ang": 10.5, "atoms_from_its_middle_ang": ["Ru -0.43 -1.24 0.21", "Ru -0.90 1.03 -0.22", "Ru 1.33 0.22 0.01"], "nearest_slab_atoms_ang": ["F -2.17 2.43 -0.08", "Si -0.64 0.47 -2.41", "F 3.06 1.70 -0.64", "O -0.85 -3.06 -2.01", "F 3.14 -2.15 -1.08", "O 0.30 -0.81 -2.89", "O -2.11 0.08 -3.07", "O -0.07 1.65 -3.41"]}}, "lone_adatom": {"binding_against_the_free_atom_eV": {"r²SCAN+rVV10": 0.52}, "in_r²SCAN+rVV10": {"each_atom's_nearest_in_the_slab_ang": ["F 2.11, O 2.20, Si 2.29"], "heights_over_the_clean_slab's_highest_atom_but_H_ang": [-0.45], "largest_move_of_a_slab_atom_but_H_ang": 0.85, "bader_charge_e": 0.16, "atoms'_Hirshfeld_moments_muB": [1.9], "moment_of_the_cell_muB": 2.0, "highest_filled_and_lowest_empty_level_on_the_mesh_from_the_vacuum_eV": [-5.41, -3.8]}}, "free_atom's_unpaired_electrons": {"r²SCAN+rVV10": 4.0, "PBEsol": 4.0, "rev-vdW-DF2": 4.0, "HSE06+D3(BJ)": 4.0}, "bulk_metal_cohesive_energy_eV": {"r²SCAN+rVV10": 6.67, "PBEsol": 7.77, "rev-vdW-DF2": 7.16}, "clean_slab_in_r²SCAN+rVV10": {"band_edges_from_the_vacuum_on_a_2x2_mesh_through_Gamma_eV": [-9.39, -2.32]}, "other_runs": "Those of the lone adatom, the clean slab and the other references are in this pair's record of two atoms, and each smaller cluster's in its own.", "notes_on_the_results": {"doubts": ["With 2 and 3 Ru a reacted structure lies lower in r²SCAN+rVV10, so the intact ones that the energies use are only metastable."]}, "run_times": ["relaxations with a learned potential, and not DFT, 4 runs (107 atoms): 1 to 14 s each on one shared H100.", "search for a cluster's structures on the learned potential PET-MAD-S v1.6.0 (107 atoms): 720 s on 8 vCPUs (AMD EPYC).", "search for a cluster's structures on the learned potential PET-OMat-S v1.0.0 (107 atoms): 525 s on 8 vCPUs (AMD EPYC).", "r²SCAN+rVV10 points of a first look at a cluster, in the DFT code, 12 runs (107 atoms): 310 to 703 s each on 8 vCPUs (AMD EPYC, Intel Xeon).", "r²SCAN+rVV10 points of a first look at a cluster (first steps chosen on PET-MAD-S v1.6.0, corrected to them), in the DFT code, 3 runs (107 atoms): 614 to 743 s each on 8 vCPUs (AMD EPYC, Intel Xeon).", "r²SCAN+rVV10 points of a first look at a cluster (first steps chosen on PET-OMat-S v1.0.0, corrected to them), in the DFT code, 7 runs (107 atoms): 284 to 561 s each on 8 vCPUs (AMD EPYC).", "r²SCAN+rVV10 points that relax a cluster, in the DFT code, 6 runs (107 atoms): 185 to 1,114 s each on 8 vCPUs (AMD EPYC).", "r²SCAN+rVV10 points that relax a cluster (first steps chosen on PET-OMat-S v1.0.0, corrected to them), in the DFT code (107 atoms): 329 s on 8 vCPUs (AMD EPYC).", "r²SCAN+rVV10 points that relax a cluster (first steps chosen on PET-MAD-S v1.6.0, corrected to them), in the DFT code (107 atoms): 626 s on 8 vCPUs (AMD EPYC).", "r²SCAN+rVV10 points that relax a cluster, with the search for lower states, in the DFT code, 4 runs (107 atoms): 671 to 938 s each on 16 vCPUs (AMD EPYC, Intel Xeon).", "PBEsol points that relax a cluster, with the search for lower states, in the DFT code, 2 runs (107 atoms): 255 to 635 s each on 16 vCPUs (AMD EPYC, Intel Xeon).", "rev-vdW-DF2 points that relax a cluster, with the search for lower states, in the DFT code, 2 runs (107 atoms): 310 to 450 s each on 16 vCPUs (AMD EPYC).", "r²SCAN+rVV10 single points of a cluster lifted off its slab, with the search for lower states, in the DFT code, 2 runs (3 atoms): 262 to 455 s each on 8 vCPUs (AMD EPYC, Intel Xeon)."]}